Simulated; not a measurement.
{"material": "Fm-3m CaF₂(111) on C2/m Zn₂V₂O₇(110)", "family": "junctions of semiconductors and insulators", "design": {"substrate": "Zn2V2O7", "film": "CaF2", "fit": 1}, "method": "One abrupt interface between two stoichiometric slabs in vacuum, at 0 K, with the film strained to the substrate. Indices are on the axes of each space group's standard setting. Each crystal was relaxed beforehand in r²SCAN+rVV10 in VASP. The learned potential PET-MAD ranked its faces and endings, and with D3 chose the arrangement, and but for magnetic metals and some other magnets set the film's thinning and inner displacements and each slab's far face, which DFT holds as they are. r²SCAN+rVV10 in our DFT code (PAW, 480 eV, dipole correction) relaxed up to 6 Å on each side of the interface, and the same atoms of each slab alone, for up to three pairs of endings. The values are those of the pair with the highest work of separation less the cost of its two cuts, which is the potential's less what the bare slabs gain in DFT. Band edges are those of the unstrained bulk crystals in HSE06, plus any spin–orbit shift from r²SCAN in VASP, lined up by the atoms' potentials in each slab's middle, and followed to the interface along any field there.", "check_against_measurements": {"summary": "The valence offsets were compared with published measurements on 103 pairs, whatever face was measured, and the conduction offsets on 40, many of them derived from measured gaps. They were 0.91 and 0.93 eV off (root mean square). Half of the valence offsets were within 0.38 eV, but 19 missed by over 1 eV, and the worst by 3.9 eV. Sorted afterwards, those with a face that is said to be made neutral by a partly filled plane, or with a warning of a field, did no better than predicting no change, and those with a gap of over 6 eV were about 1.2 eV off. The work and the dipole are unchecked. About a fifth of the library was added after this comparison: most of its magnets, ordered alloys and semimetals, every crystal of over 24 atoms, and those with Pr, Nd or a noble gas.", "properties": {"valence offset": {"bar": "missed, with a mean error in a change of 0.92 eV, against a bar of 0.35 and 1.76 for predicting no change", "least_change_taken_as_resolved": "0.95 eV"}, "conduction offset": {"bar": "missed, with a mean error in a change of 0.70 eV, against a bar of 0.35 and 1.42 for predicting no change", "least_change_taken_as_resolved": "0.95 eV"}}}, "known_limit": "Our DFT code often warns that a k-mesh, which is shifted off Γ, lacks the crystal's symmetry. For 107 bulk crystals with that warning, the HSE06 gaps were within 0.1 eV of VASP's. Its effect on the slabs is untested.", "warnings": ["Nothing tests how far the two crystals would react in time, or whether this interface could be grown. Other faces, endings or oxygen contents can give very different values."], "caution": "Some of these results are doubtful; see the notes after them.", "substrate": {"formula": "Zn2V2O7", "space_group": "C2/m", "lattice_lengths_A": [6.448, 8.465, 4.968], "face": "(110)", "cells_in_the_ending": 1, "outer_planes_before_relaxing": "O₂, Zn at 0.6 Å, V at 0.9 Å, O₂ at 2.0 Å", "on_the_relaxed_bare_face": "each element's outermost atom lies at a depth of 0.0 Å for O, 0.6 Å for Zn and 0.9 Å for V", "hse06_gap_eV": 3.45, "r2scan_rvv10_gap_without_spin_orbit_coupling_eV": 2.27, "spin_orbit_coupling_included": true, "bare_ionisation_energy_eV": 8.25, "bare_electron_affinity_eV": 4.8}, "film": {"formula": "CaF2", "space_group": "Fm-3m", "lattice_lengths_A": [5.427, 5.427, 5.427], "face": "(111)", "cells_in_the_ending": 1, "outer_planes_before_relaxing": "F, Ca at 0.8 Å, F at 1.6 Å", "on_the_relaxed_bare_face": "each element's outermost atom lies at a depth of 0.0 Å for F and 0.8 Å for Ca", "note": "The lattice lengths are the unstrained crystal's, and the bare levels the strained film's.", "hse06_gap_eV": 9.49, "r2scan_rvv10_gap_without_spin_orbit_coupling_eV": 7.94, "spin_orbit_coupling_included": false, "bare_ionisation_energy_eV": 9.65, "bare_electron_affinity_eV": 0.15}, "fit": "4 cells of CaF₂(111) on 2 of Zn₂V₂O₇(110), with [1-21] along [1-12], in 52.3 Å² and 160 atoms; the film is strained by +4.8% and −2.2% in the plane and −1.0% along its normal", "values": {"valence_offset_eV": -2.39, "conduction_offset_eV": 3.65, "work_of_separation_J_per_m2": 0.86, "shortest_distance_across_A": 2.1, "interface_dipole_eV": -1.0, "alignment": "straddling (type I), with the lower conduction edge in Zn₂V₂O₇ and the higher valence edge in Zn₂V₂O₇"}, "standard_errors": {}, "definitions": {"valence_offset_eV": "The film's valence edge less the substrate's.", "conduction_offset_eV": "The film's conduction edge less the substrate's.", "work_of_separation_J_per_m2": "The energy to part the interface into two relaxed slabs, with the film still strained.", "shortest_distance_across_A": "The shortest distance between an atom of the substrate and one of the film.", "interface_dipole_eV": "How far joining raises the film's levels against the substrate's, from where a common vacuum level puts them."}, "search": ["the learned potential PET-MAD, with D3's dispersion, relaxed 32 placings, and has a work of separation of 0.85 J/m² for this one", "Zn₂V₂O₇ ends, before relaxing and in one cell of its face, in O₂, Zn at 0.6 Å, V at 0.9 Å, O₂ at 2.0 Å", "CaF₂ ends, before relaxing and in one cell of its face, in F, Ca at 0.8 Å, F at 1.6 Å"], "other_endings": [], "bonding": "shortest distance across 2.10 Å (F–Zn, the film's atom first); contacts within 1.17 times their covalent radii and 0.7 Å of both atoms' shortest: F–V 1.9 per nm² at 2.21 Å, Ca–O 7.6 per nm² at 2.44–2.51 Å", "structure": {"cell_A": [[4.187, 5.263, 0.0], [-5.748, 5.263, 0.0], [0.0, 0.0, 51.2]], "symbols": "O O Zn V O O O V Zn O O O O Zn V O O O V Zn O O O O Zn V O O O V Zn O O O O Zn V O O O V Zn O O O O Zn V O O O V Zn O O O O Zn V O O O V Zn O O O O Zn V O O O V Zn O O O O Zn V O O O V Zn O O F Ca F F Ca F F Ca F F Ca F F Ca F F Ca F F Ca F F Ca F F Ca F F Ca F F Ca F F Ca F F Ca F F Ca F F Ca F F Ca F F Ca F F Ca F F Ca F F Ca F F Ca F F Ca F F Ca F F Ca F", "substrate_atoms": 88, "positions_from_the_learned_potential_A": [[-0.4, 2.39, 6.68], [-3.05, 5.34, 6.81], [1.0, 3.67, 7.32], [-2.28, 6.68, 7.54], [-3.44, 7.72, 8.29], [-1.33, 6.01, 8.85], [0.38, 3.95, 9.17], [-0.55, 5.05, 10.06], [1.82, 2.77, 10.32], [-4.59, 6.23, 10.86], [3.06, 4.31, 10.89], [0.58, 3.76, 11.72], [-2.43, 7.13, 11.86], [-3.12, 5.31, 12.27], [-1.52, 8.34, 12.63], [-2.43, 9.42, 13.56], [0.14, 2.17, 13.84], [-3.81, 5.45, 14.13], [-4.73, 6.54, 15.06], [2.63, 4.31, 15.42], [1.94, 2.48, 15.83], [-1.09, 5.86, 15.98], [-3.6, 5.3, 16.74], [-1.65, 8.67, 16.89], [-2.34, 6.85, 17.3], [0.05, 4.62, 17.66], [-0.87, 5.7, 18.59], [0.92, 3.72, 18.87], [-3.03, 7.0, 19.16], [1.8, 2.82, 20.09], [-1.56, 5.85, 20.45], [2.7, 4.02, 20.87], [0.49, 2.15, 21.0], [-2.78, 6.84, 21.78], [-0.09, 4.94, 21.88], [-1.57, 8.42, 22.28], [-4.13, 6.08, 22.6], [0.67, 1.8, 23.56], [1.9, 4.79, 23.74], [-1.78, 8.57, 24.25], [2.78, 4.19, 25.15], [-0.07, 2.14, 25.37], [-1.42, 5.57, 25.82], [1.58, 3.23, 25.86], [-1.18, 7.65, 6.68], [1.92, 5.34, 6.81], [-3.97, 3.67, 7.32], [-1.5, 1.42, 7.54], [-2.66, 2.46, 8.29], [-0.55, 0.75, 8.85], [-0.4, 9.21, 9.17], [-5.52, 5.05, 10.06], [1.04, 8.03, 10.32], [0.37, 6.23, 10.86], [-1.9, 4.31, 10.89], [-0.2, 9.03, 11.72], [-1.65, 1.87, 11.86], [1.85, 5.31, 12.27], [-0.74, 3.07, 12.63], [-1.65, 4.16, 13.56], [-0.64, 7.44, 13.84], [1.16, 5.45, 14.13], [0.24, 6.54, 15.06], [-2.34, 4.31, 15.42], [1.16, 7.75, 15.83], [-0.31, 0.59, 15.98], [1.37, 5.3, 16.74], [-0.87, 3.41, 16.89], [-1.56, 1.59, 17.3], [-4.92, 4.62, 17.66], [-0.09, 0.44, 18.59], [-4.04, 3.72, 18.87], [1.94, 7.0, 19.16], [1.02, 8.08, 20.09], [3.41, 5.85, 20.45], [-2.24, 4.0, 20.87], [-0.3, 7.44, 21.01], [2.21, 6.78, 21.8], [-5.03, 4.93, 21.73], [-0.79, 3.12, 22.31], [1.01, 5.91, 22.74], [0.26, 6.94, 23.78], [-3.31, 5.08, 23.77], [-1.27, 3.28, 24.26], [-2.33, 4.39, 25.03], [-0.57, 7.38, 25.52], [3.22, 5.68, 25.93], [-3.35, 3.54, 26.05], [-1.19, 5.21, 44.52], [-0.44, 2.99, 43.73], [-2.59, 3.44, 42.95], [-0.39, 2.95, 41.41], [-2.53, 3.39, 40.64], [-1.15, 5.15, 39.87], [-2.48, 3.35, 38.3], [-1.1, 5.12, 37.53], [-0.38, 2.93, 36.76], [-1.09, 5.11, 35.2], [-0.36, 2.92, 34.43], [-2.51, 3.37, 33.66], [-0.32, 2.89, 32.09], [-2.46, 3.34, 31.36], [-1.02, 5.08, 30.5], [-2.37, 3.27, 29.04], [-1.06, 5.08, 28.2], [-0.44, 2.82, 27.31], [1.68, 2.58, 44.52], [-3.31, 5.63, 43.73], [0.28, 0.81, 42.95], [-3.26, 5.58, 41.41], [0.34, 0.76, 40.64], [1.73, 2.52, 39.87], [0.39, 0.72, 38.3], [1.77, 2.49, 37.53], [-3.25, 5.57, 36.76], [1.78, 2.48, 35.2], [-3.24, 5.56, 34.43], [0.36, 0.74, 33.66], [-3.17, 5.54, 32.09], [0.39, 0.69, 31.31], [1.74, 2.42, 30.48], [0.24, 0.55, 28.92], [1.89, 2.41, 28.18], [-3.21, 5.6, 27.85], [2.34, 6.53, 44.52], [3.09, 4.31, 43.73], [0.94, 4.76, 42.95], [3.14, 4.27, 41.41], [1.0, 4.71, 40.64], [2.38, 6.47, 39.87], [1.05, 4.67, 38.3], [2.43, 6.43, 37.53], [3.15, 4.25, 36.76], [2.44, 6.42, 35.2], [3.17, 4.24, 34.43], [1.02, 4.69, 33.66], [3.19, 4.19, 32.07], [1.07, 4.64, 31.32], [2.4, 6.4, 30.55], [1.24, 4.55, 28.83], [2.4, 6.47, 28.21], [-1.88, 8.51, 26.8], [-0.53, 9.16, 44.52], [0.22, 6.94, 43.73], [-1.93, 7.39, 42.95], [0.27, 6.9, 41.41], [-1.87, 7.34, 40.64], [-0.49, 9.1, 39.87], [-1.83, 7.3, 38.3], [-0.45, 9.06, 37.53], [0.28, 6.88, 36.76], [-0.43, 9.06, 35.2], [0.29, 6.87, 34.43], [-1.86, 7.32, 33.66], [0.33, 6.84, 32.1], [-1.81, 7.29, 31.35], [-0.38, 9.09, 30.6], [-1.72, 7.37, 29.09], [-0.27, 9.04, 28.3], [0.3, 6.76, 27.45]], "relaxed_positions_A": [[-0.4, 2.39, 6.68], [-3.05, 5.34, 6.81], [1.0, 3.67, 7.32], [-2.28, 6.68, 7.54], [-3.44, 7.72, 8.29], [-1.33, 6.01, 8.85], [0.38, 3.95, 9.17], [-0.55, 5.05, 10.06], [1.82, 2.77, 10.32], [-4.59, 6.23, 10.86], [3.06, 4.31, 10.89], [0.58, 3.76, 11.72], [-2.43, 7.13, 11.86], [-3.12, 5.31, 12.27], [-1.52, 8.34, 12.63], [-2.43, 9.42, 13.56], [0.14, 2.17, 13.84], [-3.81, 5.45, 14.13], [-4.73, 6.54, 15.06], [2.63, 4.31, 15.42], [1.94, 2.48, 15.83], [-1.09, 5.86, 15.98], [-3.6, 5.3, 16.74], [-1.65, 8.67, 16.89], [-2.34, 6.85, 17.3], [0.05, 4.62, 17.66], [-0.87, 5.7, 18.59], [0.92, 3.72, 18.87], [-3.03, 7.0, 19.16], [1.8, 2.82, 20.09], [-1.56, 5.85, 20.45], [2.7, 4.02, 20.88], [0.5, 2.13, 21.02], [-2.77, 6.84, 21.79], [-0.09, 4.93, 21.88], [-1.57, 8.41, 22.27], [-4.13, 6.07, 22.59], [0.69, 1.8, 23.58], [1.89, 4.81, 23.75], [-1.78, 8.59, 24.25], [2.77, 4.2, 25.15], [-0.06, 2.14, 25.37], [-1.45, 5.58, 25.83], [1.58, 3.24, 25.88], [-1.18, 7.65, 6.68], [1.92, 5.34, 6.81], [-3.97, 3.67, 7.32], [-1.5, 1.42, 7.54], [-2.66, 2.46, 8.29], [-0.55, 0.75, 8.85], [-0.4, 9.21, 9.17], [-5.52, 5.05, 10.06], [1.04, 8.03, 10.32], [0.37, 6.23, 10.86], [-1.9, 4.31, 10.89], [-0.2, 9.03, 11.72], [-1.65, 1.87, 11.86], [1.85, 5.31, 12.27], [-0.74, 3.07, 12.63], [-1.65, 4.16, 13.56], [-0.64, 7.44, 13.84], [1.16, 5.45, 14.13], [0.24, 6.54, 15.06], [-2.34, 4.31, 15.42], [1.16, 7.75, 15.83], [-0.31, 0.59, 15.98], [1.37, 5.3, 16.74], [-0.87, 3.41, 16.89], [-1.56, 1.59, 17.3], [-4.92, 4.62, 17.66], [-0.09, 0.44, 18.59], [-4.04, 3.72, 18.87], [1.94, 7.0, 19.16], [1.02, 8.08, 20.09], [3.41, 5.85, 20.45], [-2.23, 4.0, 20.87], [-0.29, 7.42, 21.02], [2.22, 6.77, 21.81], [-5.02, 4.92, 21.73], [-0.79, 3.12, 22.3], [1.0, 5.92, 22.74], [0.24, 6.96, 23.78], [-3.3, 5.07, 23.77], [-1.26, 3.29, 24.26], [-2.34, 4.38, 25.03], [-0.58, 7.38, 25.51], [3.23, 5.68, 25.94], [-3.36, 3.54, 26.06], [-1.19, 5.21, 44.49], [-0.44, 2.99, 43.7], [-2.59, 3.44, 42.92], [-0.39, 2.95, 41.39], [-2.53, 3.39, 40.61], [-1.14, 5.15, 39.84], [-2.48, 3.35, 38.28], [-1.1, 5.12, 37.51], [-0.37, 2.93, 36.74], [-1.09, 5.11, 35.17], [-0.36, 2.92, 34.41], [-2.51, 3.37, 33.64], [-0.31, 2.88, 32.08], [-2.45, 3.33, 31.34], [-1.02, 5.08, 30.5], [-2.36, 3.25, 29.03], [-1.05, 5.06, 28.19], [-0.43, 2.81, 27.33], [1.69, 2.58, 44.49], [-3.31, 5.62, 43.7], [0.29, 0.81, 42.92], [-3.26, 5.58, 41.39], [0.35, 0.76, 40.61], [1.73, 2.52, 39.84], [0.39, 0.72, 38.28], [1.77, 2.48, 37.51], [-3.25, 5.56, 36.74], [1.79, 2.48, 35.17], [-3.23, 5.55, 34.41], [0.36, 0.74, 33.64], [-3.17, 5.54, 32.08], [0.4, 0.68, 31.28], [1.74, 2.41, 30.48], [0.23, 0.52, 28.92], [1.9, 2.4, 28.16], [-3.2, 5.58, 27.9], [2.34, 6.52, 44.49], [3.09, 4.31, 43.7], [0.95, 4.76, 42.92], [3.14, 4.27, 41.39], [1.0, 4.71, 40.61], [2.39, 6.47, 39.84], [1.05, 4.67, 38.28], [2.43, 6.43, 37.51], [3.16, 4.25, 36.74], [2.45, 6.42, 35.17], [3.17, 4.24, 34.41], [1.02, 4.69, 33.64], [3.19, 4.18, 32.06], [1.08, 4.63, 31.29], [2.41, 6.39, 30.56], [1.25, 4.54, 28.84], [2.41, 6.45, 28.19], [-1.87, 8.5, 26.8], [-0.53, 9.16, 44.49], [0.22, 6.94, 43.7], [-1.93, 7.39, 42.92], [0.27, 6.9, 41.39], [-1.87, 7.34, 40.61], [-0.48, 9.1, 39.84], [-1.82, 7.3, 38.28], [-0.44, 9.06, 37.51], [0.28, 6.88, 36.74], [-0.43, 9.05, 35.17], [0.3, 6.87, 34.41], [-1.85, 7.32, 33.64], [0.33, 6.83, 32.09], [-1.81, 7.29, 31.32], [-0.36, 9.08, 30.61], [-1.72, 7.38, 29.09], [-0.26, 9.03, 28.28], [0.3, 6.74, 27.46]], "largest_force_eV_per_A": 0.05}, "notes_on_the_results": {"warnings": ["The joined cell has rearranged, moving an atom of F in CaF₂ by 1.4 Å, and another search could end elsewhere."]}, "run_times": ["structure search with the learned potential PET-MAD and D3 (160 atoms): 407 s on 16 vCPUs (AMD EPYC).", "r²SCAN+rVV10 potentials and edges of a bulk crystal in our DFT code, 2 runs (3 to 11 atoms): 6 to 9 s each on 16 vCPUs (AMD EPYC, Intel Xeon).", "HSE06 band edges of a bulk crystal in our DFT code, 2 runs (3 to 11 atoms): 5 to 8 s each on 16 vCPUs (AMD EPYC, Intel Xeon).", "r²SCAN+rVV10 relaxation of a slab in our DFT code, 3 runs (72 to 160 atoms): 36 to 552 s each on 16 vCPUs (AMD EPYC, Intel Xeon).", "r²SCAN+rVV10 single point of a slab in our DFT code, 3 runs (72 to 160 atoms): 49 to 188 s each on 16 vCPUs (AMD EPYC)."]}